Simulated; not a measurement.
{"material": "Pmmn Cu₃Sn(001) on P4/nmm PbBrF(001)", "family": "metals on semiconductors and insulators", "design": {"substrate": "PbBrF", "film": "Cu3Sn", "fit": 1}, "method": "One abrupt interface between two stoichiometric slabs in vacuum, at 0 K, with the film strained to the substrate. Indices are on the axes of each space group's standard setting. Each crystal was relaxed beforehand in r²SCAN+rVV10 in VASP. The learned potential PET-MAD ranked its faces and endings, and with D3 chose the arrangement, and but for magnetic metals and some other magnets set the film's thinning and inner displacements and each slab's far face, which DFT holds as they are. r²SCAN+rVV10 in our DFT code (PAW, 480 eV, dipole correction) relaxed up to 6 Å on each side of the interface, and the same atoms of each slab alone, for up to three pairs of endings. The values are those of the pair with the highest work of separation less the cost of its two cuts, which is the potential's less what the bare slabs gain in DFT. Band edges are those of the unstrained bulk crystals in HSE06, plus any spin–orbit shift, lined up by the atoms' potentials in each slab's middle, and followed to the interface along any field there. The spin–orbit shifts of PbBrF are HSE06's own, on that build. They're how far the whole zone's edges move, against the mean potential, when the coupling is turned on.", "check_against_measurements": {"summary": "The barriers were compared with published measurements on 249 pairs, whatever face was measured and with a pair's two barriers related by its measured gap, and were 0.45 eV off for electrons and 0.53 for holes (root mean square), with the largest misses on wide gaps. Their differences between two substrates under one metal beat predicting none, though for electrons only narrowly without the gaps of over 5 eV, but those between two metals on one substrate didn't: they were 0.44 eV off against 0.38, though 70% of those measured at 0.2 eV or more had the right sign. The works were compared with those of 62 pairs, mostly from liquid drops on ceramics or glass and then raised by 28% (the median by which the solid metals' calculated surface energies exceed their liquids' measured surface tensions), and were 0.76 J/m² too high on average, most of all on nitrides, SiC and diamond, and their differences were worse than predicting none (1.04 against 0.54 J/m²). The dipole is unchecked. Where two metals' barriers were calculated to differ by 0.65 eV or more, the measured difference was typically a third of that, so a ranking of metals is the calculation's, and may not hold in real contacts. The 25 electron barriers that were calculated at 0.6 eV or less, with 1.5 eV or more for holes, were 0.5 eV too low on average. About a fifth of the library was added after this comparison: most of its magnets, ordered alloys and semimetals, every crystal of over 24 atoms, and those with Pr, Nd or a noble gas. Eleven electron barriers with those metals, seven of them Cr's, were then 0.77 eV off, or 0.43 without Cr on BN, which was 2.2 eV too low. Three more were stopped unfinished.", "properties": {"electron barrier": {"bar": "missed, with an error in a change of substrate of 0.63 eV, against a bar of 0.40 and 1.31 for predicting no change", "least_change_taken_as_resolved": "0.65 eV"}, "hole barrier": {"bar": "missed, with an error in a change of substrate of 0.80 eV, against a bar of 0.40 and 1.71 for predicting no change", "least_change_taken_as_resolved": "0.8 eV"}}, "failed": {"a barrier's change between two metals on one substrate": "an error of 0.44 eV, against a bar of 0.40 and 0.38 for predicting no change", "work of separation": "an error in a change of 1.04 J/m², against a bar of 0.45 and 0.54 for predicting no change"}}, "known_limit": "Against measurements of liquid metals on crystals with a gap, this method's works of separation did worse than predicting no change. They are those of ideal, clean faces, and can be many times the measured ones, above all on diamond, SiC and nitrides.", "warnings": ["Nothing tests how far the two crystals would react in time, or whether this interface could be grown. Other faces, endings or oxygen contents can give very different values."], "caution": "Some of these results are doubtful; see the notes after them.", "substrate": {"formula": "PbBrF", "space_group": "P4/nmm", "lattice_lengths_A": [4.174, 4.174, 7.55], "face": "(001)", "cells_in_the_ending": 1, "outer_planes_before_relaxing": "Br, Pb at 1.2 Å, F₂ at 2.6 Å", "on_the_relaxed_bare_face": "each element's outermost atom lies at a depth of 0.0 Å for Br, 1.3 Å for Pb and 2.7 Å for F", "hse06_gap_eV": 3.18, "r2scan_rvv10_gap_without_spin_orbit_coupling_eV": 2.93, "spin_orbit_coupling_included": true, "bare_ionisation_energy_eV": 7.61, "bare_electron_affinity_eV": 4.43}, "film": {"formula": "Cu3Sn", "space_group": "Pmmn", "lattice_lengths_A": [4.282, 5.459, 4.757], "face": "(001)", "cells_in_the_ending": 1, "outer_planes_before_relaxing": "CuSn, Cu₂ at 0.9 Å, Cu₂ at 2.4 Å", "on_the_relaxed_bare_face": "each element's outermost atom lies at a depth of 0.0 Å for Sn and 0.6 Å for Cu", "note": "The lattice lengths are the unstrained crystal's, and the bare levels the strained film's.", "bare_work_function_eV": 4.65}, "fit": "3 cells of Cu₃Sn(001) on 4 of PbBrF(001), with [100] along [100], in 69.7 Å² and 144 atoms; the film is strained by +1.9% and −2.5% in the plane and +0.5% along its normal", "values": {"electron_barrier_eV": 0.62, "hole_barrier_eV": 2.56, "work_of_separation_J_per_m2": 0.3, "shortest_distance_across_A": 3.6, "interface_dipole_eV": -0.4}, "standard_errors": {}, "definitions": {"electron_barrier_eV": "The substrate's conduction edge less the Fermi level.", "hole_barrier_eV": "The Fermi level less the substrate's valence edge.", "work_of_separation_J_per_m2": "The energy to part the interface into two relaxed slabs, with the film still strained.", "shortest_distance_across_A": "The shortest distance between an atom of the substrate and one of the film.", "interface_dipole_eV": "How far joining raises the film's levels against the substrate's, from where a common vacuum level puts them."}, "search": ["the learned potential PET-MAD, with D3's dispersion, relaxed 32 placings, and has a work of separation of 0.31 J/m² for this one", "PbBrF ends, before relaxing and in one cell of its face, in Br, Pb at 1.2 Å, F₂ at 2.6 Å", "Cu₃Sn ends, before relaxing and in one cell of its face, in CuSn, Cu₂ at 0.9 Å, Cu₂ at 2.4 Å"], "other_endings": [], "bonding": "shortest distance across 3.60 Å (Sn–Pb, the film's atom first); contacts within 1.17 times their covalent radii and 0.7 Å of both atoms' shortest: none", "structure": {"cell_A": [[4.174, 0.0, 0.0], [0.0, 16.697, 0.0], [0.0, 0.0, 50.4]], "symbols": "Br Pb F F Pb Br Br Pb F F Pb Br Br Pb F F Pb Br Br Pb F F Pb Br Br Pb F F Pb Br Br Pb F F Pb Br Br Pb F F Pb Br Br Pb F F Pb Br Br Pb F F Pb Br Br Pb F F Pb Br Br Pb F F Pb Br Br Pb F F Pb Br Sn Cu Cu Cu Cu Cu Cu Sn Sn Cu Cu Cu Cu Cu Cu Sn Sn Cu Cu Cu Cu Cu Cu Sn Sn Cu Cu Cu Cu Cu Cu Sn Sn Cu Cu Cu Cu Cu Cu Sn Sn Cu Cu Cu Cu Cu Cu Sn Sn Cu Cu Cu Cu Cu Cu Sn Sn Cu Cu Cu Cu Cu Cu Sn Sn Cu Cu Cu Cu Cu Cu Sn", "substrate_atoms": 72, "positions_from_the_learned_potential_A": [[2.09, 0.01, 7.11], [4.17, 2.08, 8.38], [0.0, 0.0, 9.85], [2.09, 2.09, 9.85], [2.09, 0.0, 11.31], [0.0, 2.09, 12.52], [2.09, 0.0, 14.78], [0.0, 2.09, 15.97], [0.0, 0.0, 17.42], [2.09, 2.09, 17.42], [2.09, 0.0, 18.87], [0.0, 2.09, 20.07], [2.09, 0.0, 22.33], [4.17, 2.07, 23.44], [4.17, 16.68, 24.96], [2.09, 2.08, 24.92], [2.08, 0.01, 26.39], [4.17, 2.14, 27.59], [2.09, 4.18, 7.11], [4.17, 6.26, 8.38], [0.0, 4.18, 9.85], [2.09, 6.26, 9.85], [2.09, 4.18, 11.31], [0.0, 6.26, 12.52], [2.09, 4.17, 14.78], [0.0, 6.26, 15.97], [0.0, 4.17, 17.42], [2.09, 6.26, 17.42], [2.09, 4.17, 18.87], [0.0, 6.26, 20.07], [2.09, 4.17, 22.33], [4.16, 6.29, 23.45], [0.0, 4.18, 24.9], [2.09, 6.28, 24.93], [2.08, 4.18, 26.3], [4.17, 6.21, 27.61], [2.09, 8.35, 7.11], [4.17, 10.43, 8.38], [0.0, 8.35, 9.85], [2.09, 10.44, 9.85], [2.09, 8.35, 11.31], [0.0, 10.44, 12.52], [2.09, 8.35, 14.78], [0.0, 10.44, 15.97], [0.0, 8.35, 17.42], [2.09, 10.44, 17.42], [2.09, 8.35, 18.87], [0.0, 10.44, 20.07], [2.09, 8.35, 22.33], [4.16, 10.47, 23.56], [4.17, 8.37, 24.97], [2.09, 10.45, 25.03], [2.08, 8.35, 26.41], [4.17, 10.35, 27.76], [2.09, 12.53, 7.11], [4.17, 14.6, 8.38], [0.0, 12.53, 9.85], [2.09, 14.61, 9.85], [2.09, 12.52, 11.31], [0.0, 14.61, 12.52], [2.09, 12.52, 14.78], [0.0, 14.61, 15.97], [0.0, 12.52, 17.42], [2.09, 14.61, 17.42], [2.09, 12.52, 18.87], [0.0, 14.61, 20.07], [2.09, 12.52, 22.33], [4.16, 14.57, 23.55], [4.17, 12.52, 25.08], [2.08, 14.6, 25.02], [2.08, 12.53, 26.58], [4.17, 14.72, 27.75], [0.01, 15.42, 43.29], [0.01, 12.63, 42.86], [2.1, 11.28, 42.36], [2.1, 13.99, 42.35], [0.01, 11.18, 40.84], [0.01, 14.09, 40.84], [2.1, 15.42, 40.22], [2.1, 12.63, 39.97], [0.01, 15.42, 38.46], [0.01, 12.64, 38.26], [2.1, 11.27, 37.58], [2.1, 14.0, 37.58], [0.01, 11.22, 36.09], [0.01, 14.05, 36.08], [2.1, 15.42, 35.41], [2.1, 12.64, 35.23], [0.01, 15.38, 33.7], [0.01, 12.64, 33.48], [2.1, 11.33, 32.8], [2.1, 13.93, 32.79], [0.01, 11.22, 31.33], [0.01, 14.05, 31.32], [2.1, 15.45, 30.83], [2.09, 12.63, 30.33], [0.01, 9.85, 43.29], [0.01, 7.07, 42.86], [2.1, 5.71, 42.36], [2.1, 8.43, 42.35], [0.01, 5.61, 40.84], [0.01, 8.53, 40.84], [2.1, 9.85, 40.22], [2.1, 7.07, 39.97], [0.01, 9.85, 38.46], [0.01, 7.07, 38.26], [2.1, 5.71, 37.58], [2.1, 8.43, 37.58], [0.01, 5.65, 36.09], [0.01, 8.49, 36.08], [2.1, 9.86, 35.41], [2.1, 7.07, 35.27], [0.01, 9.88, 33.7], [0.01, 7.09, 33.53], [2.1, 5.77, 32.88], [2.1, 8.41, 32.9], [0.01, 5.64, 31.39], [0.01, 8.47, 31.38], [2.1, 9.82, 30.82], [2.09, 7.07, 30.43], [0.01, 4.29, 43.29], [0.01, 1.5, 42.86], [2.1, 0.15, 42.36], [2.1, 2.86, 42.35], [0.01, 0.04, 40.84], [0.01, 2.96, 40.84], [2.1, 4.29, 40.22], [2.1, 1.5, 39.97], [0.01, 4.29, 38.46], [0.01, 1.5, 38.26], [2.1, 0.14, 37.58], [2.1, 2.87, 37.58], [0.01, 0.09, 36.09], [0.01, 2.92, 36.08], [2.1, 4.29, 35.41], [2.1, 1.5, 35.27], [0.01, 4.29, 33.72], [0.01, 1.49, 33.53], [2.1, 0.16, 32.9], [2.1, 2.8, 32.9], [0.01, 0.1, 31.38], [0.01, 2.93, 31.39], [2.1, 4.28, 30.89], [2.09, 1.51, 30.43]], "relaxed_positions_A": [[2.09, 0.01, 7.11], [4.17, 2.08, 8.38], [0.0, 0.0, 9.85], [2.09, 2.09, 9.85], [2.09, 0.0, 11.31], [0.0, 2.09, 12.52], [2.09, 0.0, 14.78], [0.0, 2.09, 15.97], [0.0, 0.0, 17.42], [2.09, 2.09, 17.42], [2.09, 0.0, 18.87], [0.0, 2.09, 20.07], [2.09, 0.0, 22.33], [4.17, 2.06, 23.44], [4.17, 16.69, 24.94], [2.09, 2.07, 24.89], [2.09, 0.02, 26.35], [4.17, 2.15, 27.51], [2.09, 4.18, 7.11], [4.17, 6.26, 8.38], [0.0, 4.18, 9.85], [2.09, 6.26, 9.85], [2.09, 4.18, 11.31], [0.0, 6.26, 12.52], [2.09, 4.17, 14.78], [0.0, 6.26, 15.97], [0.0, 4.17, 17.42], [2.09, 6.26, 17.42], [2.09, 4.17, 18.87], [0.0, 6.26, 20.07], [2.09, 4.17, 22.33], [4.17, 6.29, 23.45], [0.0, 4.18, 24.86], [2.09, 6.29, 24.9], [2.09, 4.18, 26.26], [4.18, 6.18, 27.52], [2.09, 8.35, 7.11], [4.17, 10.43, 8.38], [0.0, 8.35, 9.85], [2.09, 10.44, 9.85], [2.09, 8.35, 11.31], [0.0, 10.44, 12.52], [2.09, 8.35, 14.78], [0.0, 10.44, 15.97], [0.0, 8.35, 17.42], [2.09, 10.44, 17.42], [2.09, 8.35, 18.87], [0.0, 10.44, 20.07], [2.09, 8.35, 22.33], [4.17, 10.48, 23.6], [4.17, 8.36, 24.96], [2.09, 10.43, 25.02], [2.09, 8.33, 26.38], [4.17, 10.34, 27.71], [2.09, 12.53, 7.11], [4.17, 14.6, 8.38], [0.0, 12.53, 9.85], [2.09, 14.61, 9.85], [2.09, 12.52, 11.31], [0.0, 14.61, 12.52], [2.09, 12.52, 14.78], [0.0, 14.61, 15.97], [0.0, 12.52, 17.42], [2.09, 14.61, 17.42], [2.09, 12.52, 18.87], [0.0, 14.61, 20.07], [2.09, 12.52, 22.33], [4.17, 14.56, 23.59], [4.17, 12.52, 25.07], [2.09, 14.61, 25.01], [2.09, 12.53, 26.61], [4.17, 14.73, 27.68], [0.01, 15.41, 43.38], [0.01, 12.63, 42.95], [2.1, 11.27, 42.45], [2.1, 13.99, 42.45], [0.01, 11.17, 40.93], [0.01, 14.09, 40.93], [2.09, 15.41, 40.31], [2.1, 12.63, 40.06], [0.01, 15.41, 38.55], [0.01, 12.63, 38.35], [2.1, 11.27, 37.67], [2.1, 13.99, 37.67], [0.01, 11.21, 36.18], [0.01, 14.05, 36.18], [2.1, 15.42, 35.52], [2.1, 12.63, 35.27], [0.01, 15.36, 33.74], [0.01, 12.63, 33.56], [2.09, 11.35, 32.79], [2.1, 13.9, 32.78], [0.01, 11.28, 31.37], [0.01, 13.97, 31.36], [2.09, 15.43, 30.88], [2.09, 12.62, 30.21], [0.01, 9.85, 43.38], [0.01, 7.06, 42.95], [2.1, 5.71, 42.45], [2.1, 8.42, 42.45], [0.01, 5.6, 40.93], [0.01, 8.52, 40.93], [2.09, 9.85, 40.31], [2.1, 7.06, 40.06], [0.01, 9.85, 38.55], [0.01, 7.07, 38.35], [2.1, 5.7, 37.67], [2.1, 8.43, 37.67], [0.01, 5.65, 36.18], [0.01, 8.48, 36.18], [2.1, 9.85, 35.52], [2.1, 7.07, 35.32], [0.01, 9.89, 33.75], [0.01, 7.09, 33.61], [2.1, 5.81, 32.9], [2.1, 8.41, 32.92], [0.01, 5.7, 31.44], [0.01, 8.44, 31.45], [2.09, 9.83, 30.87], [2.09, 7.08, 30.39], [0.01, 4.28, 43.38], [0.01, 1.5, 42.95], [2.1, 0.14, 42.45], [2.1, 2.85, 42.45], [0.01, 0.04, 40.93], [0.01, 2.96, 40.93], [2.09, 4.28, 40.31], [2.1, 1.5, 40.06], [0.01, 4.28, 38.55], [0.01, 1.5, 38.35], [2.1, 0.13, 37.67], [2.1, 2.86, 37.67], [0.01, 0.08, 36.18], [0.01, 2.92, 36.18], [2.1, 4.28, 35.52], [2.1, 1.5, 35.33], [0.01, 4.29, 33.75], [0.01, 1.48, 33.61], [2.1, 0.16, 32.93], [2.1, 2.77, 32.92], [0.01, 0.12, 31.46], [0.01, 2.87, 31.45], [2.1, 4.28, 30.95], [2.09, 1.49, 30.42]], "largest_force_eV_per_A": 0.048}, "notes_on_the_results": {"warnings": ["The comparison with measurements had no search of the whole zone, and took every spin–orbit shift from r²SCAN, so it doesn't test how the edges of PbBrF are found here."]}, "run_times": ["structure search with the learned potential PET-MAD and D3 (144 atoms): 262 s on 16 vCPUs (Intel Xeon).", "r²SCAN+rVV10 potentials and edges of a bulk crystal in our DFT code (6 atoms): 6 s on 16 vCPUs (AMD EPYC).", "HSE06 band edges of a bulk crystal in our DFT code (6 atoms): 7 s on 16 vCPUs (AMD EPYC).", "r²SCAN+rVV10 relaxation of a slab in our DFT code, 3 runs (72 to 144 atoms): 93 to 1,418 s each on 16 vCPUs (AMD EPYC, Intel Xeon).", "r²SCAN+rVV10 single point of a slab in our DFT code, 3 runs (72 to 144 atoms): 60 to 1,088 s each on 16 vCPUs (AMD EPYC, Intel Xeon).", "HSE06 band edges of PbBrF, at listed points and over the zone, in our DFT code (6 atoms): 11 s on 16 vCPUs (AMD EPYC).", "HSE06 band edges of PbBrF over the zone, without and with spin–orbit coupling, each started from r²SCAN, in our DFT code (6 atoms): 114 s on 16 vCPUs (Intel Xeon)."]}